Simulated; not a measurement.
{"title": "Electromigration barriers: the Si antisite with a vacancy in Mo5Si3", "crystal": {"formula": "Mo5Si3", "structure": "W5Si3 type", "space group": "I4/mcm (140)", "r²SCAN conventional cell's edges in Å, and its angles": [9.641, 9.641, 4.894, 90.0, 90.0, 90.0]}, "method": "Plane-wave PAW DFT in our DFT code, in a periodic cell of 128 sites, at the perfect crystal's lattice at 0 K, with no spin–orbit coupling or zero-point energy. The learned potential PET-MAD proposed the starting structures, and gives none of the values. Structures and vibrations are r²SCAN's, without spin, with 0.25 eV of Gaussian smearing and k-points about 0.23 Å⁻¹ apart. Energies are single points on an interpolated mesh that is three times as fine, extrapolated from 0.15 eV of smearing to none, each with a search for lower electronic and magnetic states at 0.33 Å⁻¹. PBEsol and RPBE take those structures, scaled to their own volumes of the crystal. The smooth cutoff's middle is 450 eV in r²SCAN and 360 eV in the others. Each energy is corrected to zero pressure, by r²SCAN's stress and bulk modulus. The vibrations of the saddle of hop 10 and the saddle of hop 12 were run separately, in 50 minutes on an H100, and aren't among its listed runs.", "lab_check": "This method missed its lab check. The main method differed from the measured values of 12 energies of vacancies' formation and migration by 12% on average; 5 elements' activation energies of self-diffusion by 3% on average; 5 elements' diffusion coefficients at high temperatures by a factor of 6.9 on average (all too low); 7 tracers' activation energies in compounds by 27% on average (5 too high); and 4 tracers' diffusion coefficients in compounds by a factor of 110 on average (all too low). Those are in Al, Co, Cu, Mo, MoSi2, Ni2Si, Ni3Al, NiAl, TiAl and W, and we found no firm value for Ru, Rh or Ir. Only the compounds' tracers were outside our limits. Compounds were taken as exactly stoichiometric, though a slight excess of one element can move their energies by more than these misses.", "our_tests": "In r²SCAN, in five or six crystals of high symmetry, cells of over twice the size moved 24 single defects' formation energies by 2% on average (0.13 eV at most), and 10 vacancies' barriers by 2% (0.08 eV). One of those cells' 9 searches for an interstitial missed its lowest form, by 0.2 eV. Denser k-points moved such energies by under 1% on average, and prefactors by up to threefold. A second search, on another potential, repeated 20 of 20 defects' barriers, and VASP's single points differed on 13 by under 1% on average (0.04 eV at most). A search can still miss a lower form or route. ", "about": "As this defect travels it carries 2 Mo atoms the other way and 1 Si atom with it. A migration barrier is the highest saddle of the lowest route found on which the defect advances without end, over the lowest form that has the same atoms, which needn't lie on that route. How much it carries depends on its number too, so the activation energy adds its formation energy, with atoms taken from or given to the bulk. That is an effective energy at 300 °C, with the chemical potentials that the bulk's single defects set at the exact composition. Rates are from classical harmonic transition-state theory, with the forms in equilibrium with each other, and are poor for barriers under about 0.15 eV. All methods use r²SCAN's vibrations of all the free atoms, in which any mode under 1.0 THz counts as that, but for a saddle's unstable one. Diffusion is that of a walk on the listed hops. A hop with no prefactor of its own takes that of r²SCAN's limiting one, and a form with no vibrations of its own takes the entropy of r²SCAN's lowest. The walk's count of parallel paths can be threefold off. The temperatures stand for a working chip, an accelerated test and the hottest step in making its wiring, at zero pressure. The current's force isn't calculated here. Lengths are in Å, volumes in Å³, charges in e and moments in μB. Bader charges are rough, and are left out where the program found their basins unstable.", "search": {"about": "The potential tried hops of near atoms of either element into an empty site, and of two in a chain where one alone fell back. The defect had to stay within about 5 Å across, with at most three further misplaced atoms or empty sites. It sought no saddle over 7 eV. r²SCAN screened the likely hops by single points, and refined the lowest routes by climbing-image elastic bands.", "on the potential": {"forms": 252, "elastic bands": 587}, "in r²SCAN": {"single points": 42, "relaxations": 11, "elastic bands": 13}}, "effective formation energy of its lowest form, eV": {"r²SCAN": 3.03, "PBEsol": 2.73, "RPBE": 2.8, "spread": "0.30 eV, or 10% of their mean size"}, "binding energy of form 1 against its parts far apart (Mo vacancy and Si on Mo's site), in eV, positive if bound": {"r²SCAN": -0.22, "PBEsol": -0.2, "RPBE": -0.22}, "supercell": [[9.6412, -9.6412, 0.0], [-9.6412, -9.6412, 0.0], [9.6412, 0.0, -9.7875]], "perfect crystal, in r²SCAN": {"Si": {"mean Bader charge": -0.55, "mean Bader volume": 13.82}, "Mo": {"mean Bader charge": 0.33, "mean Bader volume": 14.42}}, "forms, with energies over each method's lowest": [{"form": 1, "energy, eV": {"r²SCAN": 0.0, "PBEsol": 0.0, "RPBE": 0.0}, "in r²SCAN": {"parts": [{"part": "Mo vacancy", "site's multiplicity and symmetry": "4, -42m", "neighbours": {"Mo": "1 at 2.30, 1 at 2.44, 8 at 3.03", "Si": "2 at 2.39, 2 at 2.42"}, "neighbours in the perfect cell": {"Mo": "2 at 2.45, 8 at 3.02", "Si": "4 at 2.59"}, "neighbours' mean Bader charges": {"Mo": 0.32, "Si": -0.47}}, {"part": "Si on Mo's site", "site's multiplicity and symmetry": "4, -42m", "neighbours": {"Mo": "1 at 2.38, 1 at 2.40, 2 at 2.98, 2 at 3.00, 4 at 3.03", "Si": "2 at 2.54, 1 at 2.58, 1 at 2.60"}, "Bader charge": 0.09, "Bader volume": 12.5}], "the parts' distances from each other, from an antisite's lattice site": [4.89], "structure": {"elements, in order": "Si49Mo78", "positions": [[6.4321, -11.2528, -4.9004], [-1.6088, -6.4282, -4.9034], [6.4225, -8.0397, -7.3513], [8.0361, -12.857, -7.2879], [4.8147, -14.4554, -3.6718], [4.8002, -14.4588, -6.1158], [1.5151, -6.3357, -2.2842], [3.2136, -11.2478, -2.4438], [1.6082, -3.2114, -4.902], [3.208, -8.0288, -4.9007], [0.0032, -9.653, -1.2247], [0.0062, -9.6467, -3.6719], [6.4359, -1.6154, -4.8979], [8.0398, -6.4218, -4.9233], [6.4411, -17.6617, -7.3212], [8.0387, -3.2182, -7.3804], [4.8262, -4.827, -3.6717], [4.8408, -4.8234, -6.1159], [6.4307, -11.2515, -0.0069], [-1.5414, -6.362, -0.1777], [6.4272, -8.0343, -2.4438], [8.1257, -12.9462, -2.2844], [4.8148, -4.8274, -8.5634], [4.8088, -14.4584, -1.2248], [1.6034, -16.0653, -2.4484], [3.2149, -1.6057, -2.446], [1.6011, -12.8605, -4.9233], [12.8461, -8.0257, -4.8979], [9.6378, -9.6294, -1.2248], [9.6347, -9.6354, -3.6718], [11.2435, -6.4229, -7.3804], [12.8408, -11.2622, -7.3211], [1.5415, -3.2791, -0.1774], [3.2104, -8.031, -0.0066], [9.6382, -9.6209, -6.1158], [9.6343, -9.6471, -8.5632], [-3.2116, -11.2501, 0.0068], [-1.602, -16.0637, 0.0417], [-3.2151, -8.0355, -2.4461], [-1.6035, -12.8583, -2.4481], [4.8266, -14.4547, -8.5633], [4.8327, -4.8237, -1.2245], [1.6078, -6.429, -7.2951], [3.2189, -11.243, -7.3513], [1.6017, -12.8598, 0.0417], [-6.4297, -8.0321, 0.0068], [0.0025, -9.6614, -6.116], [0.0066, -9.6353, -8.5635], [9.6518, -14.4692, -6.0439], [2.1561, -10.3851, -4.8889], [12.3079, -13.7523, -7.3005], [5.5614, -12.3073, -7.3415], [8.9118, -11.797, -4.9041], [10.3509, -11.7943, -7.3005], [7.4868, -10.3822, -7.3415], [6.9761, -13.7326, -4.904], [4.0765, -12.3053, -4.8891], [4.8203, -9.641, -6.1127], [-2.6659, -5.5544, -2.4624], [7.4848, -8.8972, -4.889], [0.7279, -7.4854, -4.9049], [4.0409, -6.9759, -2.4469], [5.5644, -6.9769, -4.8888], [2.6646, -5.5488, -4.9047], [2.1553, -8.8614, -2.4471], [-0.734, -7.4863, -2.4625], [4.8202, -9.6409, -3.6634], [-0.0004, -4.8206, -3.6625], [11.7945, -10.3753, -4.8874], [2.6545, -13.6995, -7.3554], [5.5611, -2.6676, -7.3434], [-0.7355, -11.8122, -4.8991], [0.7621, -11.8072, -7.3555], [7.4881, -0.7406, -7.3434], [6.9916, -4.0852, -4.8991], [4.0861, -2.6672, -4.8874], [9.6411, -4.8205, -6.2084], [14.4616, -9.6412, -6.1206], [2.1567, -10.3807, 0.0002], [2.6659, -4.0867, -2.4622], [5.5999, -12.3062, -2.4472], [-0.7249, -2.1561, 0.0033], [0.734, -2.1547, -2.4623], [7.4856, -10.4206, -2.4471], [-2.6646, -4.0959, 0.0034], [4.081, -12.3051, 0.0002], [4.8205, -9.6411, -1.2181], [6.9884, -5.5706, -2.4453], [-2.1537, -8.9064, -4.8878], [10.3764, -7.4699, -4.899], [4.0741, -16.6152, -2.4424], [5.5546, -16.6152, -4.8877], [2.6493, -15.197, -4.899], [2.1533, -18.5359, -2.4424], [8.891, -7.4733, -2.4454], [-4.8208, -9.6413, -3.6776], [-0.0002, -14.4617, -3.6785], [6.9866, -5.583, -7.3555], [7.4844, -8.9016, 0.0001], [0.7249, -7.4851, 0.0035], [13.7211, -6.9735, -7.3433], [5.5601, -6.9773, 0.0002], [2.6647, -5.5453, 0.0035], [11.7942, -8.9005, -7.3433], [8.8789, -7.4752, -7.3554], [14.4617, -9.6413, -8.5599], [9.6411, -4.8206, -8.7101], [-7.4883, -10.4136, -0.0119], [2.6527, -13.7116, -2.4454], [-4.0741, -12.3085, -2.4423], [-0.7441, -11.8094, 0.0026], [0.75, -11.8089, -2.4453], [-2.1535, -10.3876, -2.4425], [-2.6522, -13.7176, 0.0027], [-5.593, -12.3086, -0.0115], [0.0, -14.4617, -1.1994], [-4.8207, -9.6412, -1.2268], [6.9737, -15.1717, -7.3006], [-2.1531, -8.8687, -0.0116], [0.7438, -17.1143, 0.002], [4.0809, -6.9749, -7.3419], [-4.0481, -6.9737, -0.0118], [2.6525, -15.2056, 0.0019], [2.154, -8.9016, -7.3419], [8.9308, -17.1284, -7.3009], [4.8205, -9.6411, -8.5691], [9.6408, -14.4615, -8.4441]]}}}, {"form": 2, "energy, eV": {"r²SCAN": 0.27, "PBEsol": 0.23, "RPBE": 0.25}, "in r²SCAN": {"parts": [{"part": "Mo vacancy", "site's multiplicity and symmetry": "4, -42m"}, {"part": "Si on Mo's site", "site's multiplicity and symmetry": "4, -42m"}], "the parts' distances from each other, from an antisite's lattice site": [2.45]}}, {"form": 3, "energy, eV": {"r²SCAN": 0.4, "PBEsol": 0.42, "RPBE": 0.38}, "in r²SCAN": {"parts": [{"part": "Mo vacancy", "site's multiplicity and symmetry": "16, m.."}, {"part": "Si on Mo's site", "site's multiplicity and symmetry": "4, -42m"}], "the parts' distances from each other, from an antisite's lattice site": [3.02]}}, {"form": 4, "energy, eV": {"r²SCAN": 0.45, "PBEsol": 0.45, "RPBE": 0.43}, "in r²SCAN": {"parts": [{"part": "Mo vacancy", "site's multiplicity and symmetry": "16, m.."}, {"part": "Si on Mo's site", "site's multiplicity and symmetry": "4, -42m"}], "the parts' distances from each other, from an antisite's lattice site": [4.78]}}, {"form": 5, "energy, eV": {"r²SCAN": 0.58, "PBEsol": 0.51, "RPBE": 0.48}, "in r²SCAN": {"parts": [{"part": "Mo vacancy", "site's multiplicity and symmetry": "4, -42m"}, {"part": "Si on Mo's site", "site's multiplicity and symmetry": "16, m.."}], "the parts' distances from each other, from an antisite's lattice site": [3.02]}}, {"form": 6, "energy, eV": {"r²SCAN": 0.6, "PBEsol": 0.53, "RPBE": 0.5}, "in r²SCAN": {"parts": [{"part": "Mo vacancy", "site's multiplicity and symmetry": "4, -42m"}, {"part": "Si on Mo's site", "site's multiplicity and symmetry": "16, m.."}], "the parts' distances from each other, from an antisite's lattice site": [4.78]}}, {"form": 7, "energy, eV": {"r²SCAN": 1.22, "PBEsol": 1.15, "RPBE": 1.15}, "in r²SCAN": {"parts": [{"part": "Mo vacancy", "site's multiplicity and symmetry": "16, m.."}, {"part": "Si on Mo's site", "site's multiplicity and symmetry": "16, m.."}], "the parts' distances from each other, from an antisite's lattice site": [3.16]}}, {"form": 8, "energy, eV": {"r²SCAN": 1.39, "PBEsol": 1.28, "RPBE": 1.22}, "in r²SCAN": {"parts": [{"part": "Si vacancy", "site's multiplicity and symmetry": "8, m.2m"}, {"part": "Si on Mo's site", "site's multiplicity and symmetry": "4, -42m"}, {"part": "Si on Mo's site", "site's multiplicity and symmetry": "16, m.."}], "the parts' distances from each other, from an antisite's lattice site": [2.59, 2.58, 3.02], "other atoms far off any site, with that distance": [["Si", 0.91], ["Si", 0.62]]}}, {"form": 9, "energy, eV": {"r²SCAN": 1.55, "PBEsol": 1.45, "RPBE": 1.43}, "in r²SCAN": {"parts": [{"part": "Mo vacancy", "site's multiplicity and symmetry": "16, m.."}, {"part": "Si on Mo's site", "site's multiplicity and symmetry": "16, m.."}], "the parts' distances from each other, from an antisite's lattice site": [4.17]}}], "hops, with energies likewise": [{"hop": 1, "from form": 5, "to form": 8, "moves": ["Si goes 1.66 Å along about ⟨-112⟩, from Si's site to off the sites"], "saddle, eV": {"r²SCAN": 1.52, "PBEsol": 1.39, "RPBE": 1.32}}, {"hop": 2, "from form": 3, "to form": 8, "moves": ["Si goes 1.93 Å, from Si's site to Mo's site", "Si goes 1.05 Å along about ⟨100⟩, from Mo's site to off the sites"], "saddle, eV": {"r²SCAN": 1.55, "PBEsol": 1.45, "RPBE": 1.39}}, {"hop": 3, "from form": 6, "to form": 4, "moves": ["Si goes 2.51 Å, from Mo's site to Si's site", "Si goes 2.09 Å along about ⟨112⟩, from Si's site to Mo's site"], "saddle, eV": {"r²SCAN": 1.89, "PBEsol": 1.77, "RPBE": 1.65}}, {"hop": 4, "from form": 7, "to form": 7, "moves": ["Si goes 3.52 Å along about ⟨112⟩, from Mo's site to Mo's site"], "saddle, eV": {"r²SCAN": 2.09, "PBEsol": 2.18, "RPBE": 2.04}}, {"hop": 5, "from form": 3, "to form": 3, "moves": ["Mo goes 2.9 Å, from Mo's site to Mo's site", "Si swings aside and back"], "saddle, eV": {"r²SCAN": 2.17, "PBEsol": 2.2, "RPBE": 2.04}}, {"hop": 6, "from form": 5, "to form": 5, "moves": ["Mo goes 2.18 Å along about ⟨001⟩, from Mo's site to Mo's site"], "saddle, eV": {"r²SCAN": 2.53, "PBEsol": 2.38, "RPBE": 2.29}, "r²SCAN Vineyard prefactor from form 1, THz": 14.0}, {"hop": 7, "from form": 6, "to form": 6, "moves": ["Mo goes 2.14 Å along about ⟨001⟩, from Mo's site to Mo's site"], "saddle, eV": {"r²SCAN": 2.67, "PBEsol": 2.52, "RPBE": 2.4}}, {"hop": 8, "from form": 3, "to form": 2, "moves": ["Mo goes 3.0 Å, from Mo's site to Mo's site", "Si swings aside and back"], "saddle, eV": {"r²SCAN": 3.17, "PBEsol": 3.14, "RPBE": 2.93}}, {"hop": 9, "from form": 9, "to form": 7, "moves": ["Mo goes 2.7 Å along about ⟨1-10⟩, from Mo's site to Mo's site"], "saddle, eV": {"r²SCAN": 3.77, "PBEsol": 3.6, "RPBE": 3.46}}, {"hop": 10, "from form": 4, "to form": 3, "moves": ["Mo goes 3.21 Å, from Mo's site to Mo's site"], "saddle, eV": {"r²SCAN": 3.92, "PBEsol": 3.93, "RPBE": 3.61}, "r²SCAN Vineyard prefactor from form 1, THz": 0.48}, {"hop": 11, "from form": 6, "to form": 7, "moves": ["Mo goes 2.98 Å, from Mo's site to Mo's site"], "saddle, eV": {"r²SCAN": 4.15, "PBEsol": 4.01, "RPBE": 3.8}, "r²SCAN Vineyard prefactor from form 1, THz": 2.0}, {"hop": 12, "from form": 6, "to form": 9, "moves": ["Mo goes 3.01 Å, from Mo's site to Mo's site"], "saddle, eV": {"r²SCAN": 4.22, "PBEsol": 4.08, "RPBE": 3.85}, "r²SCAN Vineyard prefactor from form 1, THz": 2.2}], "directions": {"in the basal plane": {"the hops in one period of r²SCAN's route, each in some orientation and sense": [11, 4, 11, 3, 10, 8, 8, 10, 3, 7], "limiting hop": {"r²SCAN": 11, "PBEsol": 11, "RPBE": 11}, "migration barrier, eV": {"r²SCAN": 4.15, "PBEsol": 4.01, "RPBE": 3.8, "spread": "0.35 eV, or 9% of their mean size"}, "form 1 isn't on this route, whose barrier from its own lowest form is, in eV": {"r²SCAN": 3.87, "PBEsol": 3.78, "RPBE": 3.55}, "activation energy, with its formation, eV": {"r²SCAN": 7.18, "PBEsol": 6.74, "RPBE": 6.6, "spread": "0.58 eV, or 9% of their mean size"}, "r²SCAN migration volume": 8.7, "rates": {"r²SCAN unstable mode, i THz": 3.0, "r²SCAN Vineyard prefactor from form 1, in the fixed cell, THz": 2.0, "modes too soft to be harmonic, which count as 1.0 THz, with a slightly unstable one negative": [0.9], "prefactor with thermal expansion, as used, THz": 70.0, "log10 of the passages over one such saddle each way, per second, over the number of defects in the lowest form": {"100 °C": {"r²SCAN": -42.2, "PBEsol": -40.3, "RPBE": -37.4, "spread": 4.8}, "300 °C": {"r²SCAN": -22.6, "PBEsol": -21.4, "RPBE": -19.5, "spread": 3.1}, "400 °C": {"r²SCAN": -17.2, "PBEsol": -16.1, "RPBE": -14.6, "spread": 2.6}}}, "log10 of the defect's own diffusion coefficient at 300 °C, in cm²/s": {"r²SCAN": -37.1, "PBEsol": -36.1, "RPBE": -34.0}, "limiting saddle, in r²SCAN": {"moving atoms": [{"element": "Mo", "off the straight line": 0.47, "neighbours": {"Si": "1 at 2.39, 1 at 2.57, 1 at 2.91", "Mo": "1 at 2.43, 1 at 2.48, 1 at 2.67, 1 at 2.92, 1 at 2.99"}, "Bader charge": 0.25, "Bader volume": 16.6}], "structure": {"elements, in order": "Si49Mo78", "positions": [[6.4234, -11.2562, -4.8994], [-1.6044, -6.4238, -4.8961], [6.4038, -8.0518, -7.3482], [8.0289, -12.8654, -7.3422], [4.8086, -14.4415, -3.6814], [4.8499, -14.4551, -6.1238], [1.6198, -6.4577, -2.4646], [3.1897, -11.2766, -2.3378], [1.5961, -3.1917, -4.8906], [3.2384, -7.9251, -4.9109], [-0.0152, -9.5864, -1.2103], [0.0257, -9.6793, -3.6706], [6.3965, -1.5861, -4.9307], [8.1081, -6.3594, -5.0797], [6.4352, -17.6671, -7.3436], [8.0039, -3.1926, -7.3375], [4.821, -4.8189, -3.6839], [4.7972, -4.82, -6.1265], [6.431, -11.2548, 0.021], [-1.6199, -6.4434, 0.0046], [6.4261, -8.0526, -2.4652], [8.0354, -12.86, -2.4084], [4.8, -4.8212, -8.5724], [4.8259, -14.4645, -1.2221], [1.5965, -16.0502, -2.5048], [3.2098, -1.6074, -2.4612], [1.6673, -12.5465, -4.3617], [12.8401, -7.9664, -4.9065], [9.6336, -9.6377, -1.2188], [9.6351, -9.6472, -3.6682], [11.1582, -6.3537, -7.1574], [12.8406, -11.2364, -7.3433], [1.5745, -3.2246, 0.0705], [3.2095, -8.0466, -0.0281], [9.6394, -9.6558, -6.117], [9.6381, -9.6361, -8.564], [-3.2338, -11.2621, -0.017], [-1.598, -16.0801, -0.0143], [-3.2131, -8.0202, -2.4698], [-1.6185, -12.8912, -2.4869], [4.9084, -14.4944, -8.6188], [4.8342, -4.8241, -1.2528], [1.6113, -6.4632, -7.3404], [3.1169, -11.3092, -7.4299], [1.6091, -12.8568, -0.0157], [-6.4435, -8.0352, 0.0151], [0.0805, -9.804, -6.1153], [0.0504, -9.7562, -8.5263], [2.5213, -10.2133, -4.9585], [12.2851, -13.712, -7.3506], [5.5634, -12.289, -7.3699], [8.8975, -11.8067, -4.887], [10.3792, -11.8053, -7.3417], [7.4862, -10.3812, -7.3412], [6.979, -13.7163, -4.8963], [4.0447, -12.2893, -4.9231], [9.6447, -14.4629, -6.1227], [4.8149, -9.654, -6.1398], [-2.6663, -5.5625, -2.4557], [7.4871, -8.8759, -4.8981], [0.7386, -7.4869, -4.9117], [4.0907, -6.9767, -2.4664], [5.6047, -6.9772, -4.9002], [2.6481, -5.5119, -4.8979], [2.1513, -8.98, -2.5568], [-0.7387, -7.4827, -2.4631], [4.7999, -9.6633, -3.6769], [0.0037, -4.8198, -3.6449], [11.8042, -10.3566, -4.9002], [2.8625, -13.7826, -7.4913], [5.5411, -2.6652, -7.3304], [-0.7954, -11.7947, -4.8238], [0.7307, -13.2834, -6.4354], [7.4883, -0.7302, -7.3255], [6.9606, -4.0957, -4.9261], [4.064, -2.6587, -4.9007], [14.4383, -9.6114, -6.1226], [2.1426, -10.3681, 0.0349], [2.6554, -4.0737, -2.4404], [5.5716, -12.2937, -2.4471], [-0.7462, -2.1526, -0.0372], [0.7494, -2.1589, -2.4557], [7.4799, -10.3947, -2.455], [-2.6735, -4.0858, 0.0012], [4.0808, -12.303, 0.0101], [0.0075, -4.8321, -1.1761], [4.8243, -9.6435, -1.2217], [6.9896, -5.5889, -2.4739], [-2.1299, -8.8877, -4.9022], [10.3585, -7.5048, -4.8959], [4.0634, -16.6025, -2.4589], [5.5645, -16.6097, -4.9075], [2.5946, -15.0768, -4.9273], [2.1547, -18.5266, -2.4588], [8.8923, -7.478, -2.4613], [-4.8372, -9.6213, -3.6794], [0.0099, -14.4406, -3.8585], [6.9409, -5.5781, -7.3614], [7.5026, -8.9155, 0.0046], [0.7537, -7.473, -0.0051], [13.6833, -6.963, -7.3589], [5.5767, -6.9951, -0.0217], [2.6755, -5.5946, -0.0499], [11.7889, -8.858, -7.3393], [8.8771, -7.5118, -7.3581], [14.4625, -9.6314, -8.5638], [9.5737, -4.8729, -8.4308], [-7.4943, -10.3697, -0.0579], [2.688, -13.7191, -2.3941], [-4.07, -12.2936, -2.4791], [-0.7734, -11.7997, 0.0465], [0.6346, -11.7545, -2.2696], [-2.1666, -10.3792, -2.4402], [-2.642, -13.7211, -0.0319], [-5.5804, -12.3111, -0.0324], [0.0014, -14.4808, -1.2979], [-4.8243, -9.6312, -1.2406], [7.0141, -15.2248, -7.347], [-2.1804, -8.9124, 0.0001], [0.7301, -17.1482, 0.0171], [4.0893, -6.9631, -7.3421], [-4.0954, -6.9839, -0.0176], [2.6504, -15.2287, 0.0135], [2.161, -8.9974, -7.2607], [8.9141, -17.1698, -7.3289], [4.7982, -9.657, -8.5837], [9.6465, -14.4673, -8.5928]]}}}, "along c": {"the hops in one period of r²SCAN's route, each in some orientation and sense": [6, 1, 2, 5, 2, 1, 6, 1, 2, 5, 2, 1], "limiting hop": {"r²SCAN": 6, "PBEsol": 6, "RPBE": 6}, "migration barrier, eV": {"r²SCAN": 2.53, "PBEsol": 2.38, "RPBE": 2.29, "spread": "0.23 eV, or 10% of their mean size"}, "form 1 isn't on this route, whose barrier from its own lowest form is, in eV": {"r²SCAN": 2.13, "PBEsol": 1.96, "RPBE": 1.91}, "activation energy, with its formation, eV": {"r²SCAN": 5.56, "PBEsol": 5.12, "RPBE": 5.09, "spread": "0.47 eV, or 9% of their mean size"}, "r²SCAN migration volume": 0.6, "rates": {"r²SCAN unstable mode, i THz": 2.6, "r²SCAN Vineyard prefactor from form 1, in the fixed cell, THz": 14.0, "modes too soft to be harmonic, which count as 1.0 THz, with a slightly unstable one negative": [0.9], "prefactor with thermal expansion, as used, THz": 18.0, "log10 of the passages over one such saddle each way, per second, over the number of defects in the lowest form": {"100 °C": {"r²SCAN": -20.9, "PBEsol": -18.9, "RPBE": -17.7, "spread": 3.2}, "300 °C": {"r²SCAN": -9.0, "PBEsol": -7.7, "RPBE": -6.9, "spread": 2.1}, "400 °C": {"r²SCAN": -5.7, "PBEsol": -4.6, "RPBE": -3.9, "spread": 1.8}}}, "log10 of the defect's own diffusion coefficient at 300 °C, in cm²/s": {"r²SCAN": -23.9, "PBEsol": -22.6, "RPBE": -21.8}, "limiting saddle, in r²SCAN": {"moving atoms": [{"element": "Mo", "off the straight line": 0.4, "neighbours": {"Si": "1 at 2.41, 1 at 2.46, 1 at 2.49, 2 at 3.01", "Mo": "1 at 2.63"}, "Bader charge": 0.32, "Bader volume": 16.9}], "structure": {"elements, in order": "Si49Mo78", "positions": [[6.4923, -11.2824, -4.8939], [-1.6209, -6.4192, -4.8938], [6.4009, -8.0739, -7.1579], [8.0471, -12.857, -7.3241], [4.828, -14.5098, -3.6584], [4.828, -14.5098, -6.1291], [1.6319, -6.4597, -2.5022], [3.2852, -11.2475, -2.5302], [1.6115, -3.1794, -4.8937], [3.1192, -7.857, -4.8936], [0.0102, -9.6328, -1.2285], [-0.0371, -9.6272, -3.6628], [6.4453, -1.5906, -4.8937], [8.0519, -6.408, -4.8938], [6.4171, -17.6817, -7.3856], [8.0288, -3.204, -7.352], [4.8356, -4.7734, -3.6652], [4.8355, -4.7734, -6.1223], [6.419, -11.2313, -0.0685], [-1.5965, -6.4253, 0.0166], [6.4009, -8.0739, -2.6296], [8.0471, -12.857, -2.4634], [4.8284, -4.8175, -8.5611], [4.8209, -14.4649, -1.2168], [1.6204, -16.0671, -2.4319], [3.2265, -1.5957, -2.3987], [1.6258, -12.8678, -4.8938], [12.8651, -8.0402, -4.8937], [9.6453, -9.6305, -1.2198], [9.6648, -9.6367, -3.665], [11.2616, -6.4259, -7.3556], [12.8677, -11.2369, -7.3888], [1.6186, -3.2077, 0.0241], [3.2285, -8.0601, -0.1231], [9.6648, -9.6367, -6.1225], [9.6453, -9.6305, -8.5677], [-3.2222, -11.2313, 0.0685], [-1.5965, -16.0666, -0.0166], [-3.2241, -8.0405, -2.4019], [-1.6124, -12.8452, -2.4354], [4.8209, -14.4649, -8.5707], [4.8284, -4.8174, -1.2264], [1.6319, -6.4597, -7.2854], [3.2852, -11.2475, -7.2573], [1.6186, -12.849, -0.0241], [-6.4127, -8.0601, 0.1231], [-0.0371, -9.6273, -6.1246], [0.0103, -9.6329, -8.559], [2.0731, -10.3844, -4.8937], [12.3073, -13.7035, -7.3607], [5.5912, -12.2932, -7.3039], [8.9401, -11.788, -4.8937], [10.3995, -11.7902, -7.3553], [7.4721, -10.375, -7.321], [6.9688, -13.7475, -4.8937], [4.0699, -12.4216, -4.8938], [9.6469, -14.4535, -6.1219], [-2.6635, -5.5714, -2.4304], [7.5087, -8.8804, -4.8937], [0.6934, -7.4511, -4.8938], [4.1153, -6.9898, -2.4994], [5.5864, -6.9141, -4.8938], [2.6754, -5.4513, -4.8938], [2.175, -8.9998, -2.6155], [-0.7533, -7.4816, -2.4332], [4.5023, -9.8306, -4.8935], [0.0057, -4.8122, -3.6657], [11.8175, -10.3675, -4.8937], [2.6821, -13.7021, -7.3318], [5.5647, -2.6442, -7.3582], [-0.6948, -11.769, -4.8938], [0.7435, -11.7809, -7.3387], [7.475, -0.7299, -7.3676], [6.9851, -4.0575, -4.8938], [4.0854, -2.6248, -4.8938], [9.6477, -4.805, -6.1244], [14.4641, -9.64, -6.1483], [2.1601, -10.3826, -0.0193], [2.6661, -4.0622, -2.4269], [5.5912, -12.2932, -2.4836], [-0.7438, -2.153, -0.0111], [0.7583, -2.149, -2.4322], [7.4721, -10.375, -2.4665], [-2.6608, -4.0685, -0.0139], [4.0774, -12.299, -0.0289], [0.0192, -4.8254, -1.2284], [4.8345, -9.6331, -1.4498], [6.9874, -5.5685, -2.4418], [-2.1664, -8.8794, -4.8937], [10.3844, -7.4874, -4.8938], [4.0797, -16.635, -2.411], [5.5666, -16.6451, -4.8937], [2.672, -15.2337, -4.8938], [2.174, -18.5423, -2.4233], [8.9016, -7.4766, -2.4456], [-4.8184, -9.64, -3.6392], [0.0065, -14.4462, -3.6631], [6.9874, -5.5685, -7.3457], [7.4809, -8.8851, -0.032], [0.7662, -7.4874, -0.0261], [13.7209, -6.9937, -7.3764], [5.575, -6.9839, -0.0358], [2.6717, -5.5815, -0.0232], [11.8152, -8.9011, -7.3642], [8.9016, -7.4766, -7.3419], [14.4607, -9.6376, -8.6763], [9.653, -4.8128, -8.5672], [-7.4812, -10.3826, 0.0193], [2.6821, -13.7021, -2.4557], [-4.0765, -12.2855, -2.4293], [-0.7438, -11.7942, 0.0111], [0.7435, -11.7808, -2.4488], [-2.1662, -10.3712, -2.4199], [-2.6608, -13.7098, 0.0139], [-5.5638, -12.299, 0.0289], [0.0118, -14.454, -1.2203], [-4.8218, -9.6376, -1.1112], [6.9777, -15.2127, -7.3571], [-2.1604, -8.8851, 0.032], [0.7662, -17.1286, 0.0261], [4.1153, -6.9898, -7.2881], [-4.0662, -6.9839, 0.0358], [2.6717, -15.2228, 0.0232], [2.1751, -8.9998, -7.1719], [8.8879, -17.1228, -7.3543], [4.8345, -9.6331, -8.3376], [9.6604, -14.4666, -8.5591]]}}}}, "for reference, copper's vacancy, calculated alike": {"migration barrier, eV": {"r²SCAN": 0.81, "PBEsol": 0.82, "RPBE": 0.69}, "activation energy, with its formation, eV": {"r²SCAN": 1.96, "PBEsol": 2.07, "RPBE": 1.68}}, "doubts": ["Some of these results are doubtful; see the notes after them."], "notes_on_the_results": {"doubts": ["The potential's search left paths untried or unsettled that might be lower in the basal plane."]}, "run_times": ["r²SCAN relaxation of the crystal, and its stresses in each functional, in our DFT code (16 atoms): 428 s on 16 vCPUs (AMD EPYC).", "r²SCAN relaxation in our DFT code (128 atoms): 12 s on one H200.", "r²SCAN single point, with a search for lower electronic states, in our DFT code (128 atoms): 22 s on one H200.", "PBEsol single point, with a search for lower electronic states, in our DFT code (128 atoms): 13 s on one H200.", "RPBE single point, with a search for lower electronic states, in our DFT code (128 atoms): 14 s on one H200.", "r²SCAN vibrations in our DFT code, 2 runs (128 atoms): 22 to 25 s each on one H200.", "search for forms and paths on a learned potential (127 atoms): 6,791 s on 16 vCPUs (Intel Xeon).", "r²SCAN single points on proposed structures in our DFT code, 7 runs (127 atoms): 241 to 1,214 s each on 16 vCPUs (AMD EPYC, Intel Xeon).", "r²SCAN relaxation in our DFT code, 9 runs (127 atoms): 128 to 378 s each on 16 vCPUs (Intel Xeon, Intel Xeon 6975P-C, Intel Xeon Platinum 8259CL, Intel Xeon Platinum 8488C).", "r²SCAN climbing-image elastic band in our DFT code, 13 runs (127 atoms): 26 to 52 s each on one H100.", "r²SCAN relaxation in our DFT code, 2 runs (127 atoms): 11 s each on one H100.", "r²SCAN single point, with a search for lower electronic states, in our DFT code, 18 runs (127 atoms): 404 to 2,191 s each on 16 vCPUs (AMD EPYC 9R45, Intel Xeon, Intel Xeon 6975P-C, Intel Xeon Platinum 8488C).", "PBEsol single point, with a search for lower electronic states, in our DFT code, 19 runs (127 atoms): 118 to 558 s each on 16 vCPUs (AMD EPYC, AMD EPYC 9755, AMD EPYC 9R45, Intel Xeon, Intel Xeon 6975P-C, Intel Xeon Platinum 8375C, Intel Xeon Platinum 8488C).", "RPBE single point, with a search for lower electronic states, in our DFT code, 19 runs (127 atoms): 126 to 514 s each on 16 vCPUs (AMD EPYC, AMD EPYC 9755, AMD EPYC 9R45, Intel Xeon, Intel Xeon 6975P-C, Intel Xeon Platinum 8488C).", "r²SCAN single point, with a search for lower electronic states, in our DFT code, 3 runs (127 atoms): 24 to 25 s each on one H100.", "PBEsol single point, with a search for lower electronic states, in our DFT code, 2 runs (127 atoms): 16 s each on one H100.", "RPBE single point, with a search for lower electronic states, in our DFT code, 2 runs (127 atoms): 15 to 17 s each on one H100.", "r²SCAN vibrations, for some of the atoms, in our DFT code, 17 runs (127 atoms): 106 to 217 s each on one H100."]}